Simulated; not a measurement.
{"material": "Fddd Sc₂S₃(001) on Pa-3 MgTe₂(110)", "family": "junctions of semiconductors and insulators", "design": {"substrate": "MgTe2", "film": "Sc2S3", "fit": 1}, "method": "One abrupt interface between two stoichiometric slabs in vacuum, at 0 K, with the film strained to the substrate. Indices are on the axes of each space group's standard setting. Each crystal was relaxed beforehand in r²SCAN+rVV10 in VASP. The learned potential PET-MAD ranked its faces and endings, and with D3 chose the arrangement, and but for magnetic metals and some other magnets set the film's thinning and inner displacements and each slab's far face, which DFT holds as they are. r²SCAN+rVV10 in our DFT code (PAW, 480 eV, dipole correction) relaxed up to 6 Å on each side of the interface, and the same atoms of each slab alone, for up to three pairs of endings. The values are those of the pair with the highest work of separation less the cost of its two cuts, which is the potential's less what the bare slabs gain in DFT. Band edges are those of the unstrained bulk crystals in HSE06, plus any spin–orbit shift from r²SCAN in VASP, lined up by the atoms' potentials in each slab's middle, and followed to the interface along any field there.", "check_against_measurements": {"summary": "The valence offsets were compared with published measurements on 103 pairs, whatever face was measured, and the conduction offsets on 40, many of them derived from measured gaps. They were 0.91 and 0.93 eV off (root mean square). Half of the valence offsets were within 0.38 eV, but 19 missed by over 1 eV, and the worst by 3.9 eV. Sorted afterwards, those with a face that is said to be made neutral by a partly filled plane, or with a warning of a field, did no better than predicting no change, and those with a gap of over 6 eV were about 1.2 eV off. The work and the dipole are unchecked. About a fifth of the library was added after this comparison: most of its magnets, ordered alloys and semimetals, every crystal of over 24 atoms, and those with Pr, Nd or a noble gas.", "properties": {"valence offset": {"bar": "missed, with a mean error in a change of 0.92 eV, against a bar of 0.35 and 1.76 for predicting no change", "least_change_taken_as_resolved": "0.95 eV"}, "conduction offset": {"bar": "missed, with a mean error in a change of 0.70 eV, against a bar of 0.35 and 1.42 for predicting no change", "least_change_taken_as_resolved": "0.95 eV"}}}, "known_limit": "Our DFT code often warns that a k-mesh, which is shifted off Γ, lacks the crystal's symmetry. For 107 bulk crystals with that warning, the HSE06 gaps were within 0.1 eV of VASP's. Its effect on the slabs is untested.", "warnings": ["Nothing tests how far the two crystals would react in time, or whether this interface could be grown. Other faces, endings or oxygen contents can give very different values."], "caution": "Some of these results are doubtful; see the notes after them.", "substrate": {"formula": "MgTe2", "space_group": "Pa-3", "lattice_lengths_A": [7.043, 7.043, 7.043], "face": "(110)", "cells_in_the_ending": 1, "outer_planes_before_relaxing": "Te, Mg₂Te₂ at 1.1 Å, Te₂ at 2.4 Å (the cut goes through a plane of Te₂, and leaves it partly filled, with Te)", "on_the_relaxed_bare_face": "each element's outermost atom lies at a depth of 0.0 Å for Te and 1.5 Å for Mg", "hse06_gap_eV": 1.74, "r2scan_rvv10_gap_without_spin_orbit_coupling_eV": 1.33, "spin_orbit_coupling_included": true, "bare_ionisation_energy_eV": 5.43, "bare_electron_affinity_eV": 3.69}, "film": {"formula": "Sc2S3", "space_group": "Fddd", "lattice_lengths_A": [7.385, 10.382, 22.053], "face": "(001)", "cells_in_the_ending": 1, "outer_planes_before_relaxing": "ScS₂, Sc₂S₂ at 1.8 Å", "on_the_relaxed_bare_face": "each element's outermost atom lies at a depth of 0.0 Å for S and 0.2 Å for Sc", "note": "The lattice lengths are the unstrained crystal's, and the bare levels the strained film's.", "hse06_gap_eV": 1.93, "r2scan_rvv10_gap_without_spin_orbit_coupling_eV": 1.31, "spin_orbit_coupling_included": false, "bare_ionisation_energy_eV": 5.82, "bare_electron_affinity_eV": 3.89}, "fit": "2 cells of Sc₂S₃(001) on 1 of MgTe₂(110), with [100] along [001], in 70.2 Å² and 134 atoms; the film is strained by −4.1% and −4.6% in the plane and +2.4% along its normal", "values": {"valence_offset_eV": -1.14, "conduction_offset_eV": -0.95, "work_of_separation_J_per_m2": 0.41, "shortest_distance_across_A": 2.59, "interface_dipole_eV": -0.75, "alignment": "staggered (type II), with the lower conduction edge in Sc₂S₃ and the higher valence edge in MgTe₂"}, "standard_errors": {}, "definitions": {"valence_offset_eV": "The film's valence edge less the substrate's.", "conduction_offset_eV": "The film's conduction edge less the substrate's.", "work_of_separation_J_per_m2": "The energy to part the interface into two relaxed slabs, with the film still strained.", "shortest_distance_across_A": "The shortest distance between an atom of the substrate and one of the film.", "interface_dipole_eV": "How far joining raises the film's levels against the substrate's, from where a common vacuum level puts them."}, "search": ["the learned potential PET-MAD, with D3's dispersion, relaxed 32 placings, and has a work of separation of 0.49 J/m² for this one", "MgTe₂ ends, before relaxing and in one cell of its face, in Te, Mg₂Te₂ at 1.1 Å, Te₂ at 2.4 Å (the cut goes through a plane of Te₂, and leaves it partly filled, with Te)", "Sc₂S₃ ends, before relaxing and in one cell of its face, in ScS₂, Sc₂S₂ at 1.8 Å"], "other_endings": [], "bonding": "shortest distance across 2.59 Å (S–Mg, the film's atom first); contacts within 1.17 times their covalent radii and 0.7 Å of both atoms' shortest: S–Mg 2.9 per nm² at 2.59–2.70 Å, Sc–Te 2.9 per nm² at 2.94–3.03 Å, Sc–Mg 1.4 per nm² at 3.30 Å", "structure": {"cell_A": [[7.043, 0.0, 0.0], [0.0, 9.96, 0.0], [0.0, 0.0, 57.6]], "symbols": "Te Mg Mg Te Te Te Te Mg Mg Te Te Te Te Mg Mg Te Te Te Te Mg Mg Te Te Te Te Mg Mg Te Te Te Te Mg Mg Te Te Te Te Mg Mg Te Te Te Te Mg Mg Te Te Te Te Mg Mg Te Te Te Sc S S Sc S S Sc S S Sc Sc S S Sc S S Sc S S Sc Sc S S Sc S S Sc S S Sc Sc S S Sc S S Sc S S Sc Sc S S Sc S S Sc S S Sc Sc S S Sc S S Sc S S Sc Sc S S Sc S S Sc S S Sc Sc S S Sc S S Sc S S Sc", "substrate_atoms": 54, "positions_from_the_learned_potential_A": [[4.68, 4.92, 6.61], [6.94, 0.11, 8.24], [7.02, 5.01, 8.15], [2.59, 1.09, 7.76], [4.37, 8.89, 7.68], [2.85, 5.05, 8.71], [6.17, 2.6, 9.24], [3.57, 7.52, 10.18], [3.38, 2.48, 10.23], [6.23, 6.39, 10.44], [0.88, 8.56, 10.36], [0.77, 2.49, 11.49], [4.3, 0.02, 11.64], [0.0, 4.98, 12.79], [0.0, 0.0, 12.79], [2.72, 6.11, 12.79], [4.32, 3.85, 12.79], [2.72, 0.0, 13.91], [6.25, 7.47, 14.15], [3.52, 2.49, 15.28], [3.52, 7.47, 15.28], [6.25, 1.36, 15.28], [0.8, 3.62, 15.28], [0.8, 7.47, 16.4], [4.32, 4.98, 16.64], [0.0, 0.0, 17.77], [0.0, 4.98, 17.77], [2.72, 1.13, 17.77], [4.32, 8.83, 17.77], [2.72, 4.98, 18.89], [6.25, 2.49, 19.13], [3.52, 7.47, 20.26], [3.52, 2.49, 20.26], [6.25, 6.34, 20.26], [0.8, 8.6, 20.26], [0.8, 2.49, 21.38], [4.32, 0.0, 21.62], [0.0, 4.98, 22.75], [0.0, 0.0, 22.75], [2.72, 6.11, 22.75], [4.32, 3.85, 22.75], [2.71, 0.04, 23.86], [6.32, 7.48, 23.97], [3.62, 2.53, 25.28], [3.69, 7.43, 25.06], [6.34, 1.27, 25.58], [0.91, 3.61, 25.18], [0.97, 7.26, 26.32], [4.5, 4.97, 26.74], [0.43, 9.57, 27.85], [0.28, 4.7, 27.66], [2.89, 1.06, 27.72], [4.74, 9.03, 27.15], [2.79, 6.23, 28.57], [5.6, 8.77, 50.72], [5.6, 6.37, 50.99], [5.59, 1.21, 50.99], [3.84, 6.28, 49.17], [3.81, 8.78, 49.05], [0.34, 8.77, 49.05], [0.31, 6.28, 49.16], [5.61, 1.31, 47.27], [5.59, 6.27, 47.27], [5.6, 8.77, 47.17], [3.84, 6.28, 45.37], [0.3, 8.75, 45.32], [3.86, 8.79, 45.32], [2.08, 8.77, 43.5], [5.58, 6.28, 43.48], [5.62, 1.3, 43.48], [5.6, 8.77, 43.45], [3.81, 8.79, 41.63], [0.34, 8.75, 41.63], [3.84, 6.28, 41.58], [2.08, 8.77, 39.73], [5.62, 1.28, 39.67], [5.58, 6.3, 39.67], [3.84, 1.3, 37.85], [0.34, 8.77, 37.83], [3.82, 8.77, 37.83], [0.32, 1.3, 37.81], [5.62, 6.3, 35.99], [5.58, 1.28, 35.99], [2.08, 8.77, 35.93], [3.85, 1.31, 34.14], [3.85, 8.76, 34.06], [0.33, 8.78, 34.05], [5.6, 8.79, 32.2], [5.62, 1.3, 32.23], [5.64, 6.29, 32.19], [2.11, 8.78, 32.23], [0.34, 8.74, 30.25], [3.86, 8.79, 30.49], [0.43, 6.28, 30.53], [2.08, 3.79, 50.72], [2.08, 1.39, 50.99], [2.07, 6.19, 50.99], [0.31, 1.3, 49.17], [0.29, 3.8, 49.05], [3.86, 3.79, 49.05], [3.84, 1.3, 49.16], [2.09, 6.29, 47.27], [2.07, 1.29, 47.27], [2.08, 3.79, 47.17], [0.32, 1.3, 45.37], [3.82, 3.77, 45.32], [0.33, 3.81, 45.32], [5.6, 3.79, 43.5], [2.06, 1.3, 43.48], [2.1, 6.28, 43.48], [2.08, 3.79, 43.45], [0.29, 3.81, 41.63], [3.86, 3.77, 41.63], [0.32, 1.3, 41.58], [5.6, 3.79, 39.73], [2.1, 6.26, 39.67], [2.05, 1.32, 39.67], [0.32, 6.28, 37.85], [3.86, 3.79, 37.83], [0.3, 3.79, 37.83], [3.84, 6.28, 37.81], [2.1, 1.32, 35.99], [2.06, 6.26, 35.99], [5.6, 3.79, 35.93], [0.31, 6.27, 34.13], [0.29, 3.77, 34.0], [3.84, 3.82, 34.01], [2.08, 3.76, 32.17], [2.11, 6.26, 32.27], [2.04, 1.3, 32.24], [5.56, 3.79, 32.13], [3.8, 3.71, 30.4], [0.23, 3.85, 30.14], [3.81, 1.27, 30.52]], "relaxed_positions_A": [[4.68, 4.92, 6.61], [6.94, 0.11, 8.24], [7.02, 5.01, 8.15], [2.59, 1.09, 7.76], [4.37, 8.89, 7.68], [2.85, 5.05, 8.71], [6.17, 2.6, 9.24], [3.57, 7.52, 10.18], [3.38, 2.48, 10.23], [6.23, 6.39, 10.44], [0.88, 8.56, 10.36], [0.77, 2.49, 11.49], [4.3, 0.02, 11.64], [0.0, 4.98, 12.79], [0.0, 0.0, 12.79], [2.72, 6.11, 12.79], [4.32, 3.85, 12.79], [2.72, 0.0, 13.91], [6.25, 7.47, 14.15], [3.52, 2.49, 15.28], [3.52, 7.47, 15.28], [6.25, 1.36, 15.28], [0.8, 3.62, 15.28], [0.8, 7.47, 16.4], [4.32, 4.98, 16.64], [0.0, 0.0, 17.77], [0.0, 4.98, 17.77], [2.72, 1.13, 17.77], [4.32, 8.83, 17.77], [2.72, 4.98, 18.89], [6.25, 2.49, 19.13], [3.52, 7.47, 20.26], [3.52, 2.49, 20.26], [6.25, 6.34, 20.26], [0.8, 8.6, 20.26], [0.8, 2.49, 21.38], [4.32, 0.0, 21.62], [0.0, 4.98, 22.75], [0.0, 0.0, 22.75], [2.72, 6.11, 22.75], [4.32, 3.85, 22.75], [2.72, 0.02, 23.86], [6.31, 7.48, 23.97], [3.62, 2.49, 25.25], [3.68, 7.43, 25.07], [6.35, 1.28, 25.62], [0.91, 3.61, 25.2], [0.92, 7.27, 26.32], [4.46, 4.98, 26.77], [0.42, 9.6, 27.86], [0.25, 4.71, 27.65], [2.92, 1.05, 27.74], [4.72, 8.98, 27.22], [2.76, 6.25, 28.58], [5.6, 8.77, 50.79], [5.6, 6.37, 51.06], [5.59, 1.21, 51.06], [3.83, 6.28, 49.23], [3.81, 8.78, 49.12], [0.34, 8.77, 49.11], [0.31, 6.28, 49.23], [5.61, 1.31, 47.34], [5.59, 6.27, 47.34], [5.6, 8.77, 47.23], [3.84, 6.28, 45.44], [0.29, 8.75, 45.38], [3.85, 8.79, 45.39], [2.08, 8.77, 43.57], [5.58, 6.28, 43.54], [5.62, 1.3, 43.54], [5.6, 8.77, 43.52], [3.81, 8.79, 41.7], [0.34, 8.75, 41.7], [3.84, 6.28, 41.64], [2.08, 8.77, 39.79], [5.62, 1.28, 39.74], [5.57, 6.3, 39.74], [3.84, 1.3, 37.92], [0.34, 8.77, 37.89], [3.82, 8.77, 37.89], [0.31, 1.3, 37.87], [5.62, 6.3, 36.05], [5.58, 1.28, 36.05], [2.08, 8.77, 35.99], [3.85, 1.31, 34.19], [3.84, 8.76, 34.12], [0.34, 8.78, 34.11], [5.61, 8.8, 32.24], [5.62, 1.31, 32.27], [5.66, 6.3, 32.22], [2.11, 8.78, 32.27], [0.34, 8.75, 30.31], [3.86, 8.8, 30.55], [0.45, 6.28, 30.54], [2.08, 3.79, 50.79], [2.08, 1.39, 51.06], [2.07, 6.2, 51.06], [0.31, 1.3, 49.23], [0.29, 3.8, 49.12], [3.86, 3.79, 49.11], [3.83, 1.3, 49.23], [2.09, 6.3, 47.34], [2.07, 1.29, 47.34], [2.08, 3.79, 47.23], [0.32, 1.3, 45.44], [3.82, 3.77, 45.38], [0.33, 3.81, 45.39], [5.6, 3.79, 43.57], [2.06, 1.3, 43.54], [2.1, 6.28, 43.54], [2.08, 3.79, 43.52], [0.29, 3.81, 41.7], [3.86, 3.77, 41.7], [0.32, 1.3, 41.64], [5.6, 3.79, 39.79], [2.1, 6.26, 39.74], [2.05, 1.32, 39.74], [0.31, 6.28, 37.92], [3.86, 3.79, 37.89], [0.3, 3.79, 37.89], [3.84, 6.28, 37.87], [2.1, 1.32, 36.05], [2.06, 6.26, 36.05], [5.6, 3.79, 35.99], [0.31, 6.27, 34.17], [0.28, 3.77, 34.06], [3.85, 3.81, 34.07], [2.08, 3.76, 32.23], [2.11, 6.26, 32.32], [2.04, 1.3, 32.29], [5.57, 3.8, 32.16], [3.79, 3.72, 30.44], [0.25, 3.85, 30.21], [3.8, 1.28, 30.54]], "largest_force_eV_per_A": 0.032}, "notes_on_the_results": {"warnings": ["MgTe₂'s bare levels, and so the dipole, are those of its partly filled plane, and may be far from a real surface's. So may the line-up, where the crystals hardly bond.", "In the slab of Sc₂S₃, the elements' potentials have shifted from the bulk's by amounts that differ by 0.30 eV, and their mean places its edges.", "The joined cell has rearranged, moving an atom of Te in MgTe₂ by 1.3 Å, and another search could end elsewhere."]}, "run_times": ["structure search with the learned potential PET-MAD and D3 (134 atoms): 113 s on 16 vCPUs (AMD EPYC).", "r²SCAN+rVV10 potentials and edges of a bulk crystal in our DFT code, 2 runs (12 to 20 atoms): 6 s each on 16 vCPUs (AMD EPYC).", "HSE06 band edges of a bulk crystal in our DFT code (12 atoms): 18 s on 16 vCPUs (AMD EPYC).", "HSE06 band edges of a bulk crystal in our DFT code (20 atoms): 10 s on 60 vCPUs (AMD EPYC).", "r²SCAN+rVV10 relaxation of a slab in our DFT code, 3 runs (54 to 134 atoms): 58 to 333 s each on 16 vCPUs (AMD EPYC, Intel Xeon).", "r²SCAN+rVV10 single point of a slab in our DFT code, 3 runs (54 to 134 atoms): 45 to 160 s each on 16 vCPUs (AMD EPYC, Intel Xeon)."]}